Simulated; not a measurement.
{"formula": "PdSb2F12", "space_group": "P-1", "property": "lattice thermal conductivity", "of": {"temperature_K": 300}, "method": {"name": "the phonons' Boltzmann equation with three-phonon, four-phonon and isotope scattering, and wave-like tunnelling between branches, on forces from r²SCAN+rVV10", "program": "The DFT code, phono3py 4.13 and FourPhonon 1.3, with our own scripts for the force constants", "known_error": "Our test against measurement left out runs that failed such a check."}, "notes": ["The crystal is taken as perfectly ordered, and any mixing of its elements on one kind of site, as in a solid solution, would usually lower the conductivity, and greatly if their masses differ widely.", "Wavevectors q are in the reciprocal axes of the conventional cell.", "The values leave out spin–orbit coupling."], "caution": "Some of these results are doubtful; see the notes after them.", "values": {"conductivity_W_per_m_K": null}, "structure": {"cell": {"a": 5.03, "b": 5.218, "c": 8.489, "alpha": 77.72, "beta": 87.86, "gamma": 70.39}, "sites": [["Pd", "1a", 0, 0, 0], ["Sb", "2i", 0.2307, 0.5333, 0.7255], ["F", "2i", 0.1476, 0.249, 0.2703], ["F", "2i", 0.1584, 0.2784, 0.6251], ["F", "2i", 0.1769, 0.295, 0.9353], ["F", "2i", 0.2924, 0.7576, 0.8764], ["F", "2i", 0.3139, 0.7619, 0.5463], ["F", "2i", 0.3881, 0.6767, 0.2255]], "relaxed_in": "r²SCAN+rVV10", "starting_structure": "a guess, made by putting other elements into another crystal's structure, and relaxing or resizing it with learned potentials"}, "ground_state": {"method": "r²SCAN+rVV10", "program": "dft", "energy_above_hull_meV_per_atom": 49, "magnetic_order": "none"}, "notes_on_the_results": {"notes": ["The conductivity isn't settled, since much of the heat would pass by tunnelling between modes, which this method overestimates in a crystal of weakly bound layers, chains or molecules.", "The solution itself came to 1.00 W/(m K), as a mean over directions. That and the figures below may be far off, and count as no values. The force constants were fitted to the forces in 142 randomly displaced supercells, with Born charges found by perturbation theory with r²SCAN.", "By direction, the solution came to 0.77 W/(m K) along a, 1.50 along b and 0.82 along c, and its principal values are 0.61, 0.88 and 1.51. The lowest lies 40° from the normal to b and c. The lowest isn't settled, since much of it is tunnelling between modes, which this method overestimates across weakly bound layers or chains. The middle principal value, 0.88, may be too high, since 34% of it is tunnelling between modes, which this method overestimates across weakly bound chains or molecules.", "The heat capacity is 2.45 MJ/(m³ K). In displacements as large as classical thermal motion's, the cubic forces are 17% of the harmonic ones. The strongest bonds set that figure, which says little of a loosely held atom. Over all the modes, most of which carry little heat, the phonons' widths are on average 4.7% of their frequencies, and would be 3.1% without four-phonon scattering. Four-phonon collisions make 24% of the scattering of those that carry the heat.", "Half of the heat is carried by phonons below 39 cm⁻¹, and nine tenths below 232, in a spectrum that reaches 713 and whose widest gap runs from 561 to 619. Half is carried by free paths of over 5.0 nm, in modes that hold 1.7% of the heat capacity. Half is carried by phonons that are faster than 1.6 km/s, and half by those that live longer than 2.9 ps. These medians follow whichever modes still carry the heat, so more scattering can raise them.", "By frequency, in steps of 50 cm⁻¹ from zero, the shares of the heat are 61, 18, 4, 4, 5, 2, 0, 0 and 1%, with 5% above 450. By branch, counted from the lowest at each wavevector, the first 6 carry 22, 21, 25, 4, 3 and 2%, and the other 39 together 23%.", "These are the 8 modes with the largest shares of the heat on this mesh of 405 wavevectors, each with its number of equivalent wavevectors, its frequency, speed and lifetime, and their joint share: branch 3 at q = (0, 1/9, 0), ×2, 27 cm⁻¹, 3.5 km/s, 14 ps, 4.0%; branch 1 at q = (1/9, 0, 0), ×2, 11 cm⁻¹, 1.9 km/s, 23 ps, 2.1%; branch 3 at q = (0, 0, 1/5), ×2, 23 cm⁻¹, 2.8 km/s, 9.1 ps, 1.9%; branch 1 at q = (0, 1/9, 0), ×2, 10 cm⁻¹, 1.5 km/s, 30 ps, 1.6%; branch 3 at q = (1/9, 0, 0), ×2, 19 cm⁻¹, 2.3 km/s, 11 ps, 1.4%; branch 3 at q = (0, 1/9, 1/5), ×2, 33 cm⁻¹, 3.1 km/s, 5.7 ps, 1.3%; branch 3 at q = (1/9, 1/9, 0), ×2, 24 cm⁻¹, 2.8 km/s, 7.0 ps, 1.3%; branch 3 at q = (1/9, −1/9, 0), ×2, 37 cm⁻¹, 3.0 km/s, 6.7 ps, 1.2%. The modes nearest Γ also stand for the longer waves that the mesh misses, so their shares, and those of the lowest frequencies, depend on the mesh. The four-phonon rates are sampled at random, so the lifetime and share of a mode that is scattered mostly that way can be far off.", "It would be 30% higher without four-phonon scattering, the same with one isotope of each element, and the same by relaxation times, which treat every collision as resisting the flow. Tunnelling between modes gives 27% of it, or 0.27 W/(m K), which is left out of the shares of the heat above. Our own correction for the longest sound waves, which phono3py's mesh samples poorly, gives 9% of the conductivity. In grains of 100 nm, whose walls scatter every phonon, it is 0.93 W/(m K), or 93% as much. That includes 0.27 W/(m K) of tunnelling, which was calculated again with the walls' scattering added to the modes' widths. Of the heat in those grains, tunnelling aside, half is carried below 44 cm⁻¹ and nine tenths below 242, and the lowest three branches carry 66%. Tunnelling isn't calculated again for the mean values without four-phonon scattering and with one isotope of each element, but is held at 0.27 W/(m K).", "By the fitted force constants, the lowest optical mode at Γ is 67 cm⁻¹, with 57% of its kinetic energy on Sb and 43% on F; and the lowest mode of the waves that double the cell, at q = (0, 0, 1/2), is 25 cm⁻¹, moving the atoms mostly along b, with 40% of its kinetic energy on Sb, 38% on F and 22% on Pd. Under 40 cm⁻¹ the fit can be off by tens of cm⁻¹, and can hide a weak instability. A mode can be low because its atoms are heavy, so these shares needn't show which atom is held most loosely.", "At 300 K its phonons are strongly damped. Heat then also shifts their frequencies, which is left out, and can change the value by a third or more.", "A separate calculation of its harmonic spectrum, by frozen waves, found no imaginary mode at its own wavevectors.", "The remaining notes are on the crystal's structure and ground state.", "The crystal lies 49 meV per atom above another structure of this formula, one from our own calculations in space group R-3.", "In our tests on compounds of Rh, Ir, Pd, Pt or Au with oxygen or a halogen, so narrow a gap in r²SCAN+rVV10 was typically 45 to 65% narrower than HSE06's, which may itself be too wide."]}, "run_times": {"this_property": ["Drawing of randomly displaced supercells: 3 s on 4 vCPUs (AMD EPYC).", "r²SCAN+rVV10 single point, 146 runs: from 6 s (45 atoms, 2×2×2 k-mesh) to 42 s (75 atoms, 3×3×3 k-mesh) on 16 vCPUs (AMD EPYC), summing to 34 min.", "r²SCAN DFPT permittivity and Born charges with their ground state (15 atoms, 120 k-points, further k-points of its own for the field's response): 40 s on 16 vCPUs (AMD EPYC).", "phono3py and FourPhonon, phonon Boltzmann transport with three-phonon scattering and randomly sampled four-phonon processes, after a fit of force constants to given forces (15 atoms, 405 three-phonon q-points): 9.3 min on 16 vCPUs (AMD EPYC).", "Together these used 12 vCPU-hours."]}}